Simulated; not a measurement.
{"material": "P4/nmm LaCuOSe(100) on I-42m Cu₂CdSiTe₄(110)", "family": "junctions of semiconductors and insulators", "design": {"substrate": "Cu2CdSiTe4", "film": "LaCuOSe", "fit": 1}, "method": "One abrupt interface between two stoichiometric slabs in vacuum, at 0 K, with the film strained to the substrate. Indices are on the axes of each space group's standard setting. Each crystal was relaxed beforehand in r²SCAN+rVV10 in VASP. The learned potential PET-MAD ranked its faces and endings, and with D3 chose the arrangement, and but for magnetic metals and some other magnets set the film's thinning and inner displacements and each slab's far face, which DFT holds as they are. r²SCAN+rVV10 in our DFT code (PAW, 480 eV, dipole correction) relaxed up to 6 Å on each side of the interface, and the same atoms of each slab alone, for up to three pairs of endings. The values are those of the pair with the highest work of separation less the cost of its two cuts, which is the potential's less what the bare slabs gain in DFT. Band edges are those of the unstrained bulk crystals in HSE06, plus any spin–orbit shift from r²SCAN in VASP, lined up by the atoms' potentials in each slab's middle, and followed to the interface along any field there.", "check_against_measurements": {"summary": "The valence offsets were compared with published measurements on 103 pairs, whatever face was measured, and the conduction offsets on 40, many of them derived from measured gaps. They were 0.91 and 0.93 eV off (root mean square). Half of the valence offsets were within 0.38 eV, but 19 missed by over 1 eV, and the worst by 3.9 eV. Sorted afterwards, those with a face that is said to be made neutral by a partly filled plane, or with a warning of a field, did no better than predicting no change, and those with a gap of over 6 eV were about 1.2 eV off. The work and the dipole are unchecked. About a fifth of the library was added after this comparison: most of its magnets, ordered alloys and semimetals, every crystal of over 24 atoms, and those with Pr, Nd or a noble gas.", "properties": {"valence offset": {"bar": "missed, with a mean error in a change of 0.92 eV, against a bar of 0.35 and 1.76 for predicting no change", "least_change_taken_as_resolved": "0.95 eV"}, "conduction offset": {"bar": "missed, with a mean error in a change of 0.70 eV, against a bar of 0.35 and 1.42 for predicting no change", "least_change_taken_as_resolved": "0.95 eV"}}}, "known_limit": "Our DFT code often warns that a k-mesh, which is shifted off Γ, lacks the crystal's symmetry. For 107 bulk crystals with that warning, the HSE06 gaps were within 0.1 eV of VASP's. Its effect on the slabs is untested.", "warnings": ["Nothing tests how far the two crystals would react in time, or whether this interface could be grown. Other faces, endings or oxygen contents can give very different values."], "caution": "Some of these results are doubtful; see the notes after them.", "substrate": {"formula": "Cu2CdSiTe4", "space_group": "I-42m", "lattice_lengths_A": [6.119, 6.119, 11.788], "face": "(110)", "cells_in_the_ending": 1, "outer_planes_before_relaxing": "CuTe, CdSiTe₂ at 2.2 Å (the cut goes through a plane of Cu₂Te₂, and leaves it partly filled, with CuTe)", "on_the_relaxed_bare_face": "each element's outermost atom lies at a depth of 0.0 Å for Te, 0.8 Å for Cu, 2.2 Å for Si and 2.8 Å for Cd", "hse06_gap_eV": 1.14, "r2scan_rvv10_gap_without_spin_orbit_coupling_eV": 0.75, "spin_orbit_coupling_included": true, "bare_ionisation_energy_eV": 5.28, "bare_electron_affinity_eV": 4.14}, "film": {"formula": "LaCuOSe", "space_group": "P4/nmm", "lattice_lengths_A": [4.043, 4.043, 8.748], "face": "(100)", "cells_in_the_ending": 1, "outer_planes_before_relaxing": "LaCuOSe, LaCuOSe at 2.0 Å", "on_the_relaxed_bare_face": "each element's outermost atom lies at a depth of 0.0 Å for Se, 0.0 Å for O, 0.2 Å for La and 0.7 Å for Cu", "note": "The lattice lengths are the unstrained crystal's, and the bare levels the strained film's.", "hse06_gap_eV": 2.62, "r2scan_rvv10_gap_without_spin_orbit_coupling_eV": 1.82, "spin_orbit_coupling_included": true, "bare_ionisation_energy_eV": 4.34, "bare_electron_affinity_eV": 1.72}, "fit": "3 cells of LaCuOSe(100) on 2 of Cu₂CdSiTe₄(110), with [001] along [1-10], in 102.0 Å² and 204 atoms; the film is strained by −1.1% and −2.8% in the plane and +1.4% along its normal", "values": {"valence_offset_eV": -0.34, "conduction_offset_eV": 1.15, "work_of_separation_J_per_m2": 0.72, "shortest_distance_across_A": 2.31, "interface_dipole_eV": -1.28, "alignment": "straddling (type I), with the lower conduction edge in Cu₂CdSiTe₄ and the higher valence edge in Cu₂CdSiTe₄"}, "standard_errors": {}, "definitions": {"valence_offset_eV": "The film's valence edge less the substrate's.", "conduction_offset_eV": "The film's conduction edge less the substrate's.", "work_of_separation_J_per_m2": "The energy to part the interface into two relaxed slabs, with the film still strained.", "shortest_distance_across_A": "The shortest distance between an atom of the substrate and one of the film.", "interface_dipole_eV": "How far joining raises the film's levels against the substrate's, from where a common vacuum level puts them."}, "search": ["the learned potential PET-MAD, with D3's dispersion, relaxed 32 placings, and has a work of separation of 0.77 J/m² for this one", "Cu₂CdSiTe₄ ends, before relaxing and in one cell of its face, in CuTe, CdSiTe₂ at 2.2 Å (the cut goes through a plane of Cu₂Te₂, and leaves it partly filled, with CuTe)", "LaCuOSe ends, before relaxing and in one cell of its face, in LaCuOSe, LaCuOSe at 2.0 Å"], "other_endings": [], "bonding": "shortest distance across 2.31 Å (Se–Cu, the film's atom first); contacts within 1.17 times their covalent radii and 0.7 Å of both atoms' shortest: Se–Cu 2.9 per nm² at 2.31–2.57 Å, Cu–Cu 2.0 per nm² at 2.39–2.85 Å, Cu–Te 1.0 per nm² at 2.64 Å, Se–Cd 1.0 per nm² at 2.77 Å, La–Te 3.9 per nm² at 3.21–3.88 Å", "structure": {"cell_A": [[5.121, 6.976, 0.0], [-9.502, 6.976, 0.0], [0.0, 0.0, 57.6]], "symbols": "Cu Te Cd Si Te Te Te Cu Cu Te Cd Si Te Te Te Cu Cu Te Cd Si Te Te Te Cu Cu Te Cd Si Te Te Te Cu Cu Te Cd Si Te Te Te Cu Cu Te Cd Si Te Te Te Cu Cu Te Cd Si Te Te Te Cu Cu Te Cd Si Te Te Te Cu Cu Te Cd Si Te Te Te Cu Cu Te Cd Si Te Te Te Cu Cu Te Cd Si Te Te Te Cu Cu Te Cd Si Te Te Te Cu La Cu O Se La Cu O Se La Cu O Se La Cu O Se La Cu O Se La Cu O Se La Cu O Se La Cu O Se La Cu O Se La Cu O Se La Cu O Se La Cu O Se La Cu O Se La Cu O Se La Cu O Se La Cu O Se La Cu O Se La Cu O Se La Cu O Se La Cu O Se La Cu O Se La Cu O Se La Cu O Se La Cu O Se La Cu O Se La Cu O Se La Cu O Se", "substrate_atoms": 96, "positions_from_the_learned_potential_A": [[-5.2, 7.5, 7.46], [-2.98, 7.97, 6.65], [-6.4, 10.38, 9.46], [-2.2, 6.98, 8.76], [-7.03, 7.69, 9.04], [-4.03, 11.44, 8.59], [-3.38, 7.93, 10.85], [-3.44, 10.53, 10.92], [-5.72, 6.96, 11.13], [1.24, 4.43, 11.27], [-2.19, 6.98, 13.22], [2.56, 3.49, 13.22], [-4.48, 11.12, 13.22], [-6.83, 7.92, 13.22], [1.28, 4.43, 15.21], [-5.85, 6.98, 15.39], [-3.29, 10.46, 15.39], [-3.47, 7.92, 15.56], [2.56, 3.49, 17.55], [-2.19, 6.98, 17.55], [-7.04, 7.64, 17.55], [-4.27, 11.41, 17.55], [-3.47, 7.92, 19.54], [-3.29, 10.46, 19.71], [-5.85, 6.98, 19.71], [1.28, 4.43, 19.89], [-2.19, 6.98, 21.88], [2.56, 3.49, 21.88], [-4.48, 11.12, 21.88], [-6.83, 7.92, 21.88], [1.28, 4.43, 23.86], [-5.85, 6.98, 24.04], [-3.29, 10.46, 24.04], [-3.47, 7.92, 24.22], [2.56, 3.49, 26.2], [-2.19, 6.98, 26.2], [-7.04, 7.64, 26.2], [-4.27, 11.41, 26.2], [-3.45, 7.97, 28.19], [-3.38, 10.57, 28.5], [-5.8, 6.95, 28.34], [1.31, 4.41, 28.48], [5.03, 7.0, 30.64], [2.53, 3.51, 30.52], [-4.51, 11.11, 30.77], [-6.9, 7.93, 30.42], [1.24, 4.69, 32.26], [-1.01, 3.65, 32.73], [2.11, 7.5, 7.46], [-0.79, 0.99, 6.65], [-4.21, 3.41, 9.46], [5.11, 6.98, 8.76], [0.28, 7.69, 9.04], [-1.84, 4.47, 8.59], [-1.19, 0.95, 10.85], [-1.25, 3.55, 10.92], [1.59, 6.96, 11.13], [-0.95, 11.4, 11.27], [5.12, 6.98, 13.22], [0.37, 10.46, 13.22], [-2.29, 4.15, 13.22], [0.48, 7.92, 13.22], [-0.91, 11.41, 15.21], [1.47, 6.98, 15.39], [-1.1, 3.49, 15.39], [-1.28, 0.94, 15.56], [-4.75, 3.49, 17.55], [5.12, 6.98, 17.55], [0.27, 7.64, 17.55], [-2.08, 4.43, 17.55], [3.84, 7.92, 19.54], [-1.1, 3.49, 19.71], [1.47, 6.98, 19.71], [-6.03, 4.43, 19.89], [5.12, 6.98, 21.88], [0.37, 10.46, 21.88], [-2.29, 4.15, 21.88], [0.48, 7.92, 21.88], [-6.03, 4.43, 23.86], [1.47, 6.98, 24.04], [-1.1, 3.49, 24.04], [3.84, 7.92, 24.22], [-4.75, 3.49, 26.2], [-0.0, 0.0, 26.2], [0.27, 7.64, 26.2], [-2.08, 4.43, 26.2], [3.8, 7.89, 28.21], [-1.07, 3.46, 28.36], [1.36, 6.98, 28.46], [-0.94, 11.4, 28.49], [-1.67, 6.78, 29.95], [-4.7, 3.47, 30.39], [-2.25, 4.12, 30.54], [0.7, 7.93, 30.8], [-0.87, 11.22, 32.39], [-6.38, 6.75, 32.53], [3.14, 6.22, 50.69], [-8.04, 7.58, 50.34], [-5.4, 11.17, 50.89], [0.54, 2.66, 50.95], [-6.31, 9.93, 48.97], [-0.16, 1.71, 48.71], [2.33, 5.11, 48.88], [-3.92, 13.19, 48.65], [3.01, 6.03, 46.72], [-8.15, 7.43, 46.69], [-5.65, 10.83, 46.8], [0.65, 2.81, 46.73], [-6.37, 9.86, 44.71], [-0.25, 1.57, 44.71], [2.3, 5.07, 44.71], [-3.93, 13.17, 44.71], [3.03, 6.05, 42.66], [-8.2, 7.36, 42.66], [-5.64, 10.84, 42.66], [0.59, 2.74, 42.66], [-6.37, 9.86, 40.61], [-0.25, 1.57, 40.61], [2.3, 5.07, 40.61], [-3.93, 13.17, 40.61], [3.0, 6.02, 38.58], [-8.16, 7.34, 38.6], [-5.63, 10.84, 38.57], [0.62, 2.76, 38.55], [-6.32, 9.88, 36.51], [-0.34, 1.41, 36.81], [2.27, 5.03, 36.53], [-3.87, 13.17, 36.5], [3.03, 6.03, 34.54], [-8.26, 7.51, 34.51], [-5.57, 10.93, 34.56], [-0.51, 1.26, 33.1], [-0.03, 8.54, 50.69], [-1.7, 2.92, 50.34], [0.93, 6.52, 50.89], [-2.63, 4.98, 50.95], [0.02, 5.28, 48.97], [-3.33, 4.03, 48.71], [-0.84, 7.43, 48.88], [2.42, 8.54, 48.65], [-0.16, 8.36, 46.72], [-1.81, 2.78, 46.69], [0.68, 6.18, 46.8], [-2.52, 5.14, 46.73], [-0.03, 5.21, 44.71], [-3.42, 3.9, 44.71], [-0.86, 7.39, 44.71], [2.41, 8.52, 44.71], [-0.14, 8.37, 42.66], [-1.87, 2.71, 42.66], [0.7, 6.19, 42.66], [-2.58, 5.07, 42.66], [-0.03, 5.21, 40.61], [-3.42, 3.9, 40.61], [-0.86, 7.39, 40.61], [2.41, 8.52, 40.61], [-0.16, 8.38, 38.58], [-1.86, 2.75, 38.63], [0.68, 6.2, 38.56], [-2.56, 5.09, 38.57], [-0.04, 5.3, 36.45], [-3.37, 3.98, 36.5], [-0.87, 7.46, 36.52], [2.4, 8.51, 36.62], [-0.19, 8.42, 34.48], [-1.77, 2.57, 34.75], [0.78, 6.44, 34.58], [-2.41, 4.92, 34.43], [-3.19, 10.87, 50.69], [-4.87, 5.25, 50.34], [-2.23, 8.85, 50.89], [-5.8, 7.31, 50.95], [-3.15, 7.61, 48.97], [-6.49, 6.36, 48.71], [-4.0, 9.76, 48.88], [-0.75, 10.86, 48.65], [-3.33, 10.68, 46.72], [-4.98, 5.11, 46.69], [-2.49, 8.5, 46.8], [-5.69, 7.46, 46.73], [-3.2, 7.54, 44.71], [-6.59, 6.23, 44.71], [-4.03, 9.72, 44.71], [-0.76, 10.84, 44.71], [-3.3, 10.7, 42.66], [-5.03, 5.04, 42.66], [-2.47, 8.52, 42.66], [-5.74, 7.39, 42.66], [-3.2, 7.54, 40.61], [-6.59, 6.23, 40.61], [-4.03, 9.72, 40.61], [-0.76, 10.84, 40.61], [-3.3, 10.69, 38.57], [-5.02, 5.02, 38.57], [-2.48, 8.51, 38.56], [-5.71, 7.4, 38.6], [-3.19, 7.53, 36.45], [-6.5, 6.21, 36.58], [-4.0, 9.72, 36.52], [-0.73, 10.84, 36.51], [-3.41, 10.58, 34.42], [-4.84, 5.18, 34.56], [-2.42, 8.56, 34.47], [-5.82, 7.52, 34.62]], "relaxed_positions_A": [[-5.2, 7.5, 7.46], [-2.98, 7.97, 6.65], [-6.4, 10.38, 9.46], [-2.2, 6.98, 8.76], [-7.03, 7.69, 9.04], [-4.03, 11.44, 8.59], [-3.38, 7.93, 10.85], [-3.44, 10.53, 10.92], [-5.72, 6.96, 11.13], [1.24, 4.43, 11.27], [-2.19, 6.98, 13.22], [2.56, 3.49, 13.22], [-4.48, 11.12, 13.22], [-6.83, 7.92, 13.22], [1.28, 4.43, 15.21], [-5.85, 6.98, 15.39], [-3.29, 10.46, 15.39], [-3.47, 7.92, 15.56], [2.56, 3.49, 17.55], [-2.19, 6.98, 17.55], [-7.04, 7.64, 17.55], [-4.27, 11.41, 17.55], [-3.47, 7.92, 19.54], [-3.29, 10.46, 19.71], [-5.85, 6.98, 19.71], [1.28, 4.43, 19.89], [-2.19, 6.98, 21.88], [2.56, 3.49, 21.88], [-4.48, 11.12, 21.88], [-6.83, 7.92, 21.88], [1.28, 4.43, 23.86], [-5.85, 6.98, 24.04], [-3.29, 10.46, 24.04], [-3.47, 7.92, 24.22], [2.56, 3.49, 26.2], [-2.19, 6.98, 26.2], [-7.04, 7.64, 26.2], [-4.27, 11.41, 26.2], [-3.46, 7.98, 28.2], [-3.39, 10.57, 28.49], [-5.79, 6.95, 28.33], [1.29, 4.42, 28.46], [5.04, 7.02, 30.65], [2.52, 3.51, 30.51], [-4.52, 11.12, 30.74], [-6.89, 7.93, 30.41], [1.23, 4.66, 32.26], [-1.03, 3.62, 32.72], [2.11, 7.5, 7.46], [-0.79, 0.99, 6.65], [-4.21, 3.41, 9.46], [5.11, 6.98, 8.76], [0.28, 7.69, 9.04], [-1.84, 4.47, 8.59], [-1.19, 0.95, 10.85], [-1.25, 3.55, 10.92], [1.59, 6.96, 11.13], [-0.95, 11.4, 11.27], [5.12, 6.98, 13.22], [0.37, 10.46, 13.22], [-2.29, 4.15, 13.22], [0.48, 7.92, 13.22], [-0.91, 11.41, 15.21], [1.47, 6.98, 15.39], [-1.1, 3.49, 15.39], [-1.28, 0.94, 15.56], [-4.75, 3.49, 17.55], [5.12, 6.98, 17.55], [0.27, 7.64, 17.55], [-2.08, 4.43, 17.55], [3.84, 7.92, 19.54], [-1.1, 3.49, 19.71], [1.47, 6.98, 19.71], [-6.03, 4.43, 19.89], [5.12, 6.98, 21.88], [0.37, 10.46, 21.88], [-2.29, 4.15, 21.88], [0.48, 7.92, 21.88], [-6.03, 4.43, 23.86], [1.47, 6.98, 24.04], [-1.1, 3.49, 24.04], [3.84, 7.92, 24.22], [-4.75, 3.49, 26.2], [0.0, 0.0, 26.2], [0.27, 7.64, 26.2], [-2.08, 4.43, 26.2], [3.81, 7.89, 28.22], [-1.07, 3.46, 28.36], [1.39, 6.98, 28.44], [-0.96, 11.4, 28.47], [-1.7, 6.8, 30.0], [-4.71, 3.47, 30.36], [-2.26, 4.13, 30.53], [0.7, 7.94, 30.78], [-0.86, 11.22, 32.39], [-6.34, 6.74, 32.51], [3.14, 6.22, 50.71], [-8.04, 7.58, 50.36], [-5.4, 11.17, 50.91], [0.54, 2.66, 50.97], [-6.31, 9.93, 48.99], [-0.16, 1.71, 48.73], [2.33, 5.11, 48.89], [-3.91, 13.19, 48.67], [3.01, 6.03, 46.74], [-8.15, 7.43, 46.7], [-5.65, 10.83, 46.82], [0.65, 2.81, 46.75], [-6.37, 9.87, 44.73], [-0.25, 1.58, 44.73], [2.3, 5.07, 44.73], [-3.93, 13.17, 44.73], [3.03, 6.05, 42.68], [-8.2, 7.36, 42.68], [-5.64, 10.84, 42.68], [0.59, 2.74, 42.68], [-6.37, 9.87, 40.63], [-0.25, 1.58, 40.63], [2.3, 5.07, 40.63], [-3.93, 13.17, 40.63], [3.01, 6.02, 38.59], [-8.17, 7.35, 38.62], [-5.63, 10.84, 38.57], [0.63, 2.78, 38.56], [-6.32, 9.87, 36.51], [-0.33, 1.43, 36.84], [2.26, 5.02, 36.54], [-3.88, 13.17, 36.52], [3.02, 6.03, 34.55], [-8.23, 7.49, 34.51], [-5.57, 10.94, 34.55], [-0.51, 1.23, 33.12], [-0.02, 8.54, 50.71], [-1.7, 2.93, 50.36], [0.93, 6.52, 50.91], [-2.63, 4.98, 50.97], [0.02, 5.28, 48.99], [-3.32, 4.03, 48.73], [-0.84, 7.43, 48.89], [2.42, 8.54, 48.67], [-0.16, 8.36, 46.74], [-1.81, 2.78, 46.7], [0.68, 6.18, 46.82], [-2.52, 5.14, 46.75], [-0.03, 5.21, 44.73], [-3.42, 3.9, 44.73], [-0.86, 7.39, 44.73], [2.41, 8.52, 44.73], [-0.14, 8.37, 42.68], [-1.87, 2.71, 42.68], [0.7, 6.19, 42.68], [-2.58, 5.07, 42.68], [-0.03, 5.21, 40.63], [-3.42, 3.9, 40.63], [-0.86, 7.39, 40.63], [2.41, 8.52, 40.63], [-0.15, 8.4, 38.6], [-1.86, 2.74, 38.65], [0.69, 6.21, 38.57], [-2.57, 5.08, 38.58], [-0.04, 5.3, 36.48], [-3.4, 3.98, 36.49], [-0.86, 7.46, 36.53], [2.41, 8.51, 36.62], [-0.19, 8.42, 34.48], [-1.76, 2.63, 34.77], [0.78, 6.44, 34.58], [-2.42, 4.94, 34.44], [-3.19, 10.87, 50.71], [-4.87, 5.25, 50.36], [-2.23, 8.85, 50.91], [-5.8, 7.31, 50.97], [-3.15, 7.61, 48.99], [-6.49, 6.36, 48.73], [-4.0, 9.76, 48.89], [-0.75, 10.86, 48.67], [-3.33, 10.68, 46.74], [-4.98, 5.11, 46.7], [-2.49, 8.5, 46.82], [-5.69, 7.46, 46.75], [-3.2, 7.54, 44.73], [-6.59, 6.23, 44.73], [-4.03, 9.72, 44.73], [-0.76, 10.84, 44.73], [-3.3, 10.7, 42.68], [-5.03, 5.04, 42.68], [-2.47, 8.52, 42.68], [-5.74, 7.39, 42.68], [-3.2, 7.54, 40.63], [-6.59, 6.23, 40.63], [-4.03, 9.72, 40.63], [-0.76, 10.84, 40.63], [-3.29, 10.69, 38.58], [-5.03, 5.03, 38.56], [-2.48, 8.51, 38.57], [-5.72, 7.4, 38.61], [-3.18, 7.53, 36.46], [-6.49, 6.19, 36.58], [-4.01, 9.72, 36.52], [-0.76, 10.82, 36.53], [-3.41, 10.58, 34.42], [-4.84, 5.15, 34.59], [-2.42, 8.57, 34.46], [-5.81, 7.49, 34.62]], "largest_force_eV_per_A": 0.036}, "notes_on_the_results": {"warnings": ["Cu₂CdSiTe₄'s bare levels, and so the dipole, are those of its partly filled plane, and may be far from a real surface's. So may the line-up, where the crystals hardly bond.", "In the slab of LaCuOSe, the elements' potentials have shifted from the bulk's by amounts that differ by 0.25 eV, and their mean places its edges.", "The joined cell has rearranged, moving an atom of Cu in Cu₂CdSiTe₄ by 3.9 Å and an atom of Se in LaCuOSe by 2.3 Å, and another search could end elsewhere.", "Alone, the slab of Cu₂CdSiTe₄ has rearranged, moving an atom of Cu by 3.7 Å. Its bare levels are that slab's, and the work is measured against it."]}, "run_times": ["structure search with the learned potential PET-MAD and D3 (204 atoms): 307 s on 16 vCPUs (AMD EPYC).", "r²SCAN+rVV10 potentials and edges of a bulk crystal in our DFT code, 2 runs (8 atoms): 5 to 8 s each on 16 vCPUs (AMD EPYC).", "HSE06 band edges of a bulk crystal in our DFT code, 2 runs (8 atoms): 14 to 15 s each on 16 vCPUs (AMD EPYC, Intel Xeon).", "r²SCAN+rVV10 relaxation of a slab in our DFT code, 3 runs (96 to 204 atoms): 207 to 775 s each on 16 vCPUs (Intel Xeon).", "r²SCAN+rVV10 single point of a slab in our DFT code, 3 runs (96 to 204 atoms): 79 to 1,840 s each on 16 vCPUs (Intel Xeon)."]}